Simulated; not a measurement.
{"series": "Pairs of a vacancy of O with a defect on a site of Ga in β-Ga2O3, at the charge -1", "what_changes": "the partner", "about": "These values are gathered from the members' own records, and the series may have further members that aren't given here. A pair of members is compared in the methods that have both. The methods disagree on it if two put it in opposite orders, each by more than any stated margin, and it's otherwise too close to tell if one is within that margin. Signs are counted likewise. A percentage is null where the mean size is within the margin. Agreement between methods doesn't show that they're right.", "quantities": [{"quantity": "the relaxation volume with the Fermi level tied to the valence band's edge, in Å³", "methods_and_checks": ["Plane-wave PAW DFT, from supercells' stresses, with each method on its own lattice. Against measurements, and as a share of their mean size, HSE06 missed the volumes of 12 dopants in Si, Ge, GaAs and diamond by 20% on average, the pressure shifts of 16 levels in Si, Ge, GaAs and InP by 19%, and the traceless dipoles of 6 defects in Si and diamond by 26%, with every clear sign right. Most of those levels' shifts are largely the band's own. No other host was checked, and so no oxide or nitride."], "members": [{"member": "Be on a site of Ga", "HSE06": -2.4, "DD-r²SCAN": -2.5, "r²SCAN": -2.6}, {"member": "Ca on a site of Ga", "HSE06": 6.7, "DD-r²SCAN": 6.3, "r²SCAN": 6.4}, {"member": "Mg on a site of Ga", "HSE06": -0.2, "DD-r²SCAN": -0.4, "r²SCAN": -0.3}, {"member": "Zn on a site of Ga", "HSE06": 0.2, "DD-r²SCAN": -0.2, "r²SCAN": -0.3}, {"member": "a vacancy of Ga", "HSE06": -0.9, "DD-r²SCAN": -1.5, "r²SCAN": -1.4}], "agreement": {"margin": 0.7, "all methods": {"on_each_member's_sign": {"agree": 3, "disagree": 0, "too_close_to_tell": 2}, "on_each_pair's_order": {"agree": 8, "disagree": 0, "too_close_to_tell": 2}}, "DD-r²SCAN against HSE06": {"on_each_member's_sign": {"agree": 3, "disagree": 0, "too_close_to_tell": 2}, "on_each_pair's_order": {"agree": 8, "disagree": 0, "too_close_to_tell": 2}, "mean_difference": -0.34, "mean_absolute_difference_as_percent_of_the_mean_size": 16.3, "mean_absolute_difference_in_changes_between_members_as_percent_of_their_mean_size": 6.2}, "r²SCAN against HSE06": {"on_each_member's_sign": {"agree": 3, "disagree": 0, "too_close_to_tell": 2}, "on_each_pair's_order": {"agree": 8, "disagree": 0, "too_close_to_tell": 2}, "mean_difference": -0.32, "mean_absolute_difference_as_percent_of_the_mean_size": 15.4, "mean_absolute_difference_in_changes_between_members_as_percent_of_their_mean_size": 5.7}}}]}